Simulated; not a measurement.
{"material": "I4mm Pb₂ZrTiO₆(100) [perovskite (110)] on I-42m Ag₂ZnSnS₄(001)", "family": "junctions of semiconductors and insulators", "design": {"substrate": "Ag2ZnSnS4", "film": "Pb2ZrTiO6", "fit": 1}, "method": "One abrupt interface between two stoichiometric slabs in vacuum, at 0 K, with the film strained to the substrate. Indices are on the axes of each space group's standard setting. Each crystal was relaxed beforehand in r²SCAN+rVV10 in VASP. The learned potential PET-MAD ranked its faces and endings, and with D3 chose the arrangement, and but for magnetic metals and some other magnets set the film's thinning and inner displacements and each slab's far face, which DFT holds as they are. r²SCAN+rVV10 in our DFT code (PAW, 480 eV, dipole correction) relaxed up to 6 Å on each side of the interface, and the same atoms of each slab alone, for up to three pairs of endings. The values are those of the pair with the highest work of separation less the cost of its two cuts, which is the potential's less what the bare slabs gain in DFT. That pair's bare film is then compared, by its shape, with a table, made once beforehand, of the substrates that this library's calculations relaxed for the same cut of its face. Here the most like of them lies clearly above the lowest in a cell that tiles this one, of those with no more paired anions. So the film is also started from that lowest slab, strained to fit, and relaxed and run in the same way as the search's. It ends 0.29 J/m² lower, so the work of separation, the film's bare levels and the dipole are that film's. The field that carries the film's band edges to the interface in the joined cell is still fitted with the search's own film. Band edges are those of the unstrained bulk crystals in HSE06, plus any spin–orbit shift, lined up by the atoms' potentials in each slab's middle, and followed to the interface along any field there. The spin–orbit shifts of Pb₂ZrTiO₆ are HSE06's own, on that build. They're how far the whole zone's edges move, against the mean potential, when the coupling is turned on. The spin–orbit shifts of Ag₂ZnSnS₄ are from r²SCAN in VASP.", "check_against_measurements": {"summary": "The valence offsets were compared with published measurements on 103 pairs, whatever face was measured, and the conduction offsets on 40, many of them derived from measured gaps. They were 0.91 and 0.93 eV off (root mean square). Half of the valence offsets were within 0.38 eV, but 19 missed by over 1 eV, and the worst by 3.9 eV. Sorted afterwards, those with a face that is said to be made neutral by a partly filled plane, or with a warning of a field, did no better than predicting no change, and those with a gap of over 6 eV were about 1.2 eV off. The work and the dipole are unchecked. About a fifth of the library was added after this comparison: most of its magnets, ordered alloys and semimetals, every crystal of over 24 atoms, and those with Pr, Nd or a noble gas.", "properties": {"valence offset": {"bar": "missed, with a mean error in a change of 0.92 eV, against a bar of 0.35 and 1.76 for predicting no change", "least_change_taken_as_resolved": "0.95 eV"}, "conduction offset": {"bar": "missed, with a mean error in a change of 0.70 eV, against a bar of 0.35 and 1.42 for predicting no change", "least_change_taken_as_resolved": "0.95 eV"}}}, "known_limit": "Our DFT code often warns that a k-mesh, which is shifted off Γ, lacks the crystal's symmetry. For 107 bulk crystals with that warning, the HSE06 gaps were within 0.1 eV of VASP's. Its effect on the slabs is untested.", "warnings": ["Pb₂ZrTiO₆ is a small ordered cell, which stands for a crystal whose mixed atoms are usually disordered. Its gap and band edges may differ from a random one's by a few tenths of an eV.", "Nothing tests how far the two crystals would react in time, or whether this interface could be grown. Other faces, endings or oxygen contents can give very different values."], "caution": "Some of these results are doubtful; see the notes after them.", "substrate": {"formula": "Ag2ZnSnS4", "space_group": "I-42m", "lattice_lengths_A": [5.451, 5.451, 12.152], "face": "(001)", "cells_in_the_ending": 1, "outer_planes_before_relaxing": "Ag, S₂ at 1.6 Å (the cut goes through a plane of Ag₂, and leaves it partly filled, with Ag)", "on_the_relaxed_bare_face": "each element's outermost atom lies at a depth of 0.0 Å for Ag, 0.4 Å for S, 1.8 Å for Zn and 1.9 Å for Sn", "hse06_gap_eV": 1.32, "r2scan_rvv10_gap_without_spin_orbit_coupling_eV": 0.64, "spin_orbit_coupling_included": true, "bare_ionisation_energy_eV": 5.62, "bare_electron_affinity_eV": 4.3}, "film": {"formula": "Pb2ZrTiO6", "space_group": "I4mm", "lattice_lengths_A": [5.683, 5.683, 8.287], "face": "(100)", "cells_in_the_ending": 1, "outer_planes_before_relaxing": "O₂, Pb₂ZrTiO₂ at 1.5 Å, O₄ at 2.9 Å (the cut goes through a plane of O₄, and leaves it partly filled, with O₂)", "on_the_relaxed_bare_face": "each element's outermost atom lies at a depth of 0.0 Å for Pb, 0.6 Å for O, 2.0 Å for Zr and 2.4 Å for Ti", "note": "The lattice lengths are the unstrained crystal's, and the bare levels the strained film's.", "hse06_gap_eV": 3.11, "r2scan_rvv10_gap_without_spin_orbit_coupling_eV": 2.58, "spin_orbit_coupling_included": true, "bare_ionisation_energy_eV": 5.39, "bare_electron_affinity_eV": 2.28}, "fit": "2 cells of Pb₂ZrTiO₆(100) on 3 of Ag₂ZnSnS₄(001), with [010] along [100], in 89.1 Å² and 236 atoms; the film is strained by −1.3% and −4.1% in the plane and +2.2% along its normal", "values": {"valence_offset_eV": null, "conduction_offset_eV": null, "work_of_separation_J_per_m2": null, "shortest_distance_across_A": 2.23, "interface_dipole_eV": null, "alignment": null}, "standard_errors": {}, "definitions": {"valence_offset_eV": "The film's valence edge less the substrate's.", "conduction_offset_eV": "The film's conduction edge less the substrate's.", "work_of_separation_J_per_m2": "The energy to part the interface into two relaxed slabs, with the film still strained.", "shortest_distance_across_A": "The shortest distance between an atom of the substrate and one of the film.", "interface_dipole_eV": "How far joining raises the film's levels against the substrate's, from where a common vacuum level puts them."}, "search": ["Ag₂ZnSnS₄ ends, before relaxing and in one cell of its face, in Ag, S₂ at 1.6 Å (the cut goes through a plane of Ag₂, and leaves it partly filled, with Ag)", "Pb₂ZrTiO₆ ends, before relaxing and in one cell of its face, in O₂, Pb₂ZrTiO₂ at 1.5 Å, O₄ at 2.9 Å (the cut goes through a plane of O₄, and leaves it partly filled, with O₂)", "Pb₂ZrTiO₆'s indices are on its ordered cell's axes, and its (100) is the (110) face of its parent perovskite"], "other_endings": [], "bonding": "shortest distance across 2.23 Å (O–Ag, the film's atom first); contacts within 1.17 times their covalent radii and 0.7 Å of both atoms' shortest: O–Ag 3.4 per nm² at 2.23–2.28 Å", "structure": {"cell_A": [[5.451, 0.0, 0.0], [0.0, 16.352, 0.0], [0.0, 0.0, 57.6]], "symbols": "Ag S S Zn Sn S S Ag Ag S S Zn Sn S S Ag Ag S S Zn Sn S S Ag Ag S S Zn Sn S S Ag Ag S S Zn Sn S S Ag Ag S S Zn Sn S S Ag Ag S S Zn Sn S S Ag Ag S S Zn Sn S S Ag Ag S S Zn Sn S S Ag Ag S S Zn Sn S S Ag Ag S S Zn Sn S S Ag Ag S S Zn Sn S S Ag O O Pb Pb Zr Ti O O O O O O Pb Pb Zr Ti O O O O O O Pb Pb Zr Ti O O O O O O Pb Pb Zr Ti O O O O O O Pb Pb Zr Ti O O O O O O Pb Pb Zr Ti O O O O O O Pb Pb Zr Ti O O O O O O Pb Pb Zr Ti O O O O O O Pb Pb Zr Ti O O O O O O Pb Pb Zr Ti O O O O O O Pb Pb Zr Ti O O O O O O Pb Pb Zr Ti O O O O O O Pb Pb Zr Ti O O O O O O Pb Pb Zr Ti O O O O", "substrate_atoms": 96, "positions_from_the_learned_potential_A": [[2.72, 0.0, 6.95], [1.13, 1.62, 7.36], [4.31, 3.84, 7.35], [2.72, 2.73, 8.75], [5.45, 0.0, 8.8], [4.03, 1.4, 10.19], [1.42, 4.07, 10.19], [0.0, 2.73, 11.84], [2.73, 0.0, 11.84], [4.12, 4.12, 13.47], [1.33, 1.33, 13.47], [0.0, 0.0, 14.87], [2.73, 2.73, 14.87], [1.33, 4.12, 16.27], [4.12, 1.33, 16.27], [2.73, 0.0, 17.91], [0.0, 2.73, 17.91], [1.4, 1.4, 19.55], [4.05, 4.05, 19.55], [2.73, 2.73, 20.95], [0.0, 0.0, 20.95], [4.05, 1.4, 22.35], [1.4, 4.05, 22.35], [0.0, 2.73, 23.99], [2.73, 0.0, 23.99], [4.16, 4.16, 25.63], [1.29, 1.34, 25.52], [5.42, 16.31, 26.87], [2.73, 2.67, 26.9], [1.49, 4.17, 28.37], [3.91, 1.07, 28.24], [5.4, 2.67, 29.33], [2.72, 5.46, 6.95], [1.13, 7.08, 7.36], [4.31, 9.29, 7.35], [2.72, 8.18, 8.75], [5.45, 5.45, 8.8], [4.03, 6.85, 10.19], [1.42, 9.52, 10.19], [0.0, 8.18, 11.84], [2.73, 5.45, 11.84], [4.12, 9.57, 13.47], [1.33, 6.78, 13.47], [0.0, 5.45, 14.87], [2.73, 8.18, 14.87], [1.33, 9.57, 16.27], [4.12, 6.78, 16.27], [2.73, 5.45, 17.91], [0.0, 8.18, 17.91], [1.4, 6.85, 19.55], [4.05, 9.5, 19.55], [2.73, 8.18, 20.95], [0.0, 5.45, 20.95], [4.05, 6.85, 22.35], [1.4, 9.5, 22.35], [0.0, 8.18, 23.99], [2.73, 5.45, 23.99], [4.14, 9.57, 25.72], [1.35, 6.84, 25.7], [5.44, 5.51, 27.07], [2.75, 8.21, 27.16], [1.49, 9.71, 28.63], [4.0, 6.65, 28.53], [0.5, 7.76, 29.66], [2.72, 10.91, 6.95], [1.13, 12.53, 7.36], [4.31, 14.74, 7.35], [2.72, 13.63, 8.75], [5.45, 10.91, 8.8], [4.03, 12.3, 10.19], [1.42, 14.97, 10.19], [0.0, 13.63, 11.84], [2.73, 10.9, 11.84], [4.12, 15.02, 13.47], [1.33, 12.23, 13.47], [0.0, 10.9, 14.87], [2.73, 13.63, 14.87], [1.33, 15.02, 16.27], [4.12, 12.23, 16.27], [2.73, 10.9, 17.91], [0.0, 13.63, 17.91], [1.4, 12.3, 19.55], [4.05, 14.96, 19.55], [2.73, 13.63, 20.95], [0.0, 10.9, 20.95], [4.05, 12.3, 22.35], [1.4, 14.96, 22.35], [0.0, 13.63, 23.99], [2.73, 10.9, 23.99], [4.1, 14.94, 25.54], [1.28, 12.16, 25.7], [5.44, 10.85, 27.2], [2.69, 13.64, 27.01], [1.46, 15.27, 28.26], [3.91, 12.15, 28.54], [0.17, 13.51, 29.43], [2.4, 1.68, 50.65], [4.49, 5.84, 50.58], [3.27, 7.93, 49.64], [3.35, 3.97, 49.72], [0.8, 1.83, 49.57], [0.41, 5.88, 49.44], [0.65, 3.86, 49.7], [0.75, 7.79, 49.57], [4.98, 5.76, 47.86], [2.22, 5.7, 48.48], [1.8, 1.77, 47.88], [4.53, 1.64, 48.18], [0.49, 3.97, 46.47], [0.6, 8.21, 46.63], [3.25, 5.93, 46.71], [3.34, 1.85, 46.74], [3.22, 7.9, 46.72], [3.4, 3.7, 46.65], [1.96, 1.6, 45.26], [4.62, 1.59, 45.26], [4.69, 5.68, 45.16], [1.89, 5.68, 45.16], [3.29, 8.19, 43.76], [3.29, 4.14, 43.76], [0.56, 1.88, 43.76], [0.56, 5.97, 43.76], [0.56, 3.82, 43.76], [0.57, 7.78, 43.76], [4.69, 5.68, 42.36], [1.89, 5.68, 42.36], [1.96, 1.59, 42.25], [4.62, 1.59, 42.25], [0.56, 4.11, 40.85], [0.56, 8.23, 40.85], [3.29, 5.97, 40.85], [3.29, 1.88, 40.85], [3.29, 7.91, 40.85], [3.29, 3.69, 40.85], [1.96, 1.6, 39.45], [4.62, 1.59, 39.45], [4.69, 5.68, 39.35], [1.89, 5.68, 39.35], [3.29, 8.19, 37.95], [3.29, 4.14, 37.95], [0.56, 1.88, 37.95], [0.56, 5.97, 37.95], [0.56, 3.82, 37.95], [0.57, 7.78, 37.95], [4.69, 5.68, 36.55], [1.89, 5.68, 36.55], [1.81, 1.63, 36.3], [4.44, 1.64, 36.64], [0.65, 3.95, 35.31], [0.47, 8.09, 35.12], [3.3, 5.85, 34.95], [3.26, 1.81, 34.98], [3.44, 7.84, 34.94], [3.12, 3.66, 35.06], [2.29, 1.37, 33.41], [4.97, 1.83, 34.11], [4.2, 5.51, 33.05], [1.51, 5.91, 33.93], [3.27, 8.07, 31.94], [2.94, 4.36, 31.03], [0.47, 1.9, 32.42], [0.48, 5.93, 32.45], [1.05, 3.82, 32.24], [0.16, 7.84, 32.49], [1.33, 6.05, 30.87], [4.3, 2.05, 31.26], [2.4, 9.85, 50.65], [4.49, 14.02, 50.58], [3.27, 16.1, 49.64], [3.35, 12.15, 49.72], [0.8, 10.01, 49.57], [0.41, 14.06, 49.44], [0.65, 12.04, 49.7], [0.75, 15.96, 49.57], [4.98, 13.93, 47.86], [2.22, 13.88, 48.48], [1.8, 9.94, 47.88], [4.53, 9.82, 48.18], [0.49, 12.15, 46.47], [0.6, 0.03, 46.63], [3.25, 14.1, 46.71], [3.34, 10.03, 46.74], [3.22, 16.08, 46.72], [3.4, 11.87, 46.65], [1.96, 9.77, 45.26], [4.62, 9.77, 45.26], [4.69, 13.86, 45.16], [1.89, 13.86, 45.16], [3.29, 0.02, 43.76], [3.29, 12.31, 43.76], [0.56, 10.06, 43.76], [0.56, 14.14, 43.76], [0.56, 11.99, 43.76], [0.57, 15.95, 43.76], [4.69, 13.86, 42.36], [1.89, 13.86, 42.36], [1.96, 9.77, 42.25], [4.62, 9.77, 42.25], [0.56, 12.28, 40.85], [0.56, 0.05, 40.85], [3.29, 14.14, 40.85], [3.29, 10.06, 40.85], [3.29, 16.08, 40.85], [3.29, 11.86, 40.85], [1.96, 9.77, 39.45], [4.62, 9.77, 39.45], [4.69, 13.86, 39.35], [1.89, 13.86, 39.35], [3.29, 0.02, 37.95], [3.29, 12.31, 37.95], [0.56, 10.06, 37.95], [0.56, 14.14, 37.95], [0.56, 11.99, 37.95], [0.57, 15.95, 37.95], [4.69, 13.86, 36.55], [1.89, 13.86, 36.55], [1.83, 9.84, 36.3], [4.45, 9.8, 36.61], [0.64, 12.12, 35.26], [0.51, 16.26, 35.23], [3.3, 14.1, 34.97], [3.24, 10.03, 34.98], [3.41, 16.05, 35.16], [3.14, 11.88, 34.98], [2.23, 9.74, 33.37], [4.93, 10.03, 34.05], [4.18, 13.95, 33.06], [1.5, 14.13, 33.92], [3.38, 16.32, 31.58], [3.12, 12.25, 31.61], [0.37, 10.08, 32.32], [0.55, 14.18, 32.41], [0.56, 12.06, 32.3], [0.22, 16.09, 32.16], [1.7, 14.02, 31.03], [4.29, 9.88, 31.12]], "relaxed_positions_A": [[2.72, 0.0, 6.95], [1.13, 1.62, 7.36], [4.31, 3.84, 7.35], [2.72, 2.73, 8.75], [5.45, 0.0, 8.8], [4.03, 1.4, 10.19], [1.42, 4.07, 10.19], [0.0, 2.73, 11.84], [2.73, 0.0, 11.84], [4.12, 4.12, 13.47], [1.33, 1.33, 13.47], [0.0, 0.0, 14.87], [2.73, 2.73, 14.87], [1.33, 4.12, 16.27], [4.12, 1.33, 16.27], [2.73, 0.0, 17.91], [0.0, 2.73, 17.91], [1.4, 1.4, 19.55], [4.05, 4.05, 19.55], [2.73, 2.73, 20.95], [0.0, 0.0, 20.95], [4.05, 1.4, 22.35], [1.4, 4.05, 22.35], [0.0, 2.73, 23.99], [2.73, 0.0, 23.99], [4.16, 4.16, 25.63], [1.29, 1.33, 25.51], [5.42, 16.31, 26.88], [2.73, 2.68, 26.89], [1.5, 4.17, 28.38], [3.91, 1.08, 28.24], [5.39, 2.69, 29.35], [2.72, 5.46, 6.95], [1.13, 7.08, 7.36], [4.31, 9.29, 7.35], [2.72, 8.18, 8.75], [5.45, 5.45, 8.8], [4.03, 6.85, 10.19], [1.42, 9.52, 10.19], [0.0, 8.18, 11.84], [2.73, 5.45, 11.84], [4.12, 9.57, 13.47], [1.33, 6.78, 13.47], [0.0, 5.45, 14.87], [2.73, 8.18, 14.87], [1.33, 9.57, 16.27], [4.12, 6.78, 16.27], [2.73, 5.45, 17.91], [0.0, 8.18, 17.91], [1.4, 6.85, 19.55], [4.05, 9.5, 19.55], [2.73, 8.18, 20.95], [0.0, 5.45, 20.95], [4.05, 6.85, 22.35], [1.4, 9.5, 22.35], [0.0, 8.18, 23.99], [2.73, 5.45, 23.99], [4.14, 9.57, 25.72], [1.35, 6.84, 25.7], [5.44, 5.51, 27.08], [2.75, 8.21, 27.16], [1.49, 9.72, 28.62], [4.01, 6.65, 28.55], [0.51, 7.78, 29.67], [2.72, 10.91, 6.95], [1.13, 12.53, 7.36], [4.31, 14.74, 7.35], [2.72, 13.63, 8.75], [5.45, 10.91, 8.8], [4.03, 12.3, 10.19], [1.42, 14.97, 10.19], [0.0, 13.63, 11.84], [2.73, 10.9, 11.84], [4.12, 15.02, 13.47], [1.33, 12.23, 13.47], [0.0, 10.9, 14.87], [2.73, 13.63, 14.87], [1.33, 15.02, 16.27], [4.12, 12.23, 16.27], [2.73, 10.9, 17.91], [0.0, 13.63, 17.91], [1.4, 12.3, 19.55], [4.05, 14.96, 19.55], [2.73, 13.63, 20.95], [0.0, 10.9, 20.95], [4.05, 12.3, 22.35], [1.4, 14.96, 22.35], [0.0, 13.63, 23.99], [2.73, 10.9, 23.99], [4.1, 14.95, 25.54], [1.28, 12.17, 25.7], [5.43, 10.86, 27.19], [2.69, 13.65, 27.0], [1.44, 15.25, 28.27], [3.91, 12.16, 28.54], [0.19, 13.46, 29.48], [2.4, 1.68, 50.65], [4.48, 5.85, 50.57], [3.26, 7.93, 49.64], [3.34, 3.97, 49.71], [0.8, 1.84, 49.57], [0.41, 5.89, 49.43], [0.65, 3.86, 49.7], [0.74, 7.79, 49.57], [4.98, 5.76, 47.86], [2.22, 5.7, 48.48], [1.79, 1.77, 47.88], [4.53, 1.65, 48.18], [0.49, 3.98, 46.47], [0.6, 8.21, 46.63], [3.25, 5.93, 46.71], [3.34, 1.85, 46.73], [3.22, 7.9, 46.72], [3.39, 3.7, 46.65], [1.95, 1.6, 45.26], [4.61, 1.6, 45.26], [4.68, 5.68, 45.16], [1.89, 5.68, 45.15], [3.28, 8.2, 43.75], [3.28, 4.14, 43.75], [0.56, 1.88, 43.75], [0.56, 5.97, 43.75], [0.56, 3.82, 43.75], [0.56, 7.78, 43.76], [4.68, 5.69, 42.35], [1.89, 5.68, 42.35], [1.96, 1.6, 42.25], [4.61, 1.6, 42.25], [0.56, 4.11, 40.85], [0.56, 8.23, 40.85], [3.28, 5.97, 40.85], [3.28, 1.88, 40.85], [3.28, 7.91, 40.85], [3.29, 3.69, 40.85], [1.95, 1.6, 39.45], [4.61, 1.6, 39.45], [4.68, 5.68, 39.34], [1.89, 5.68, 39.34], [3.28, 8.2, 37.94], [3.28, 4.14, 37.94], [0.56, 1.88, 37.94], [0.56, 5.97, 37.94], [0.56, 3.82, 37.94], [0.56, 7.78, 37.94], [4.68, 5.69, 36.54], [1.89, 5.68, 36.54], [1.8, 1.64, 36.3], [4.44, 1.65, 36.64], [0.65, 3.94, 35.31], [0.49, 8.07, 35.11], [3.29, 5.86, 34.94], [3.26, 1.81, 34.99], [3.42, 7.85, 34.95], [3.11, 3.66, 35.07], [2.29, 1.37, 33.4], [4.97, 1.85, 34.1], [4.18, 5.51, 33.04], [1.49, 5.92, 33.94], [3.29, 8.07, 31.92], [2.95, 4.38, 31.03], [0.48, 1.91, 32.42], [0.48, 5.91, 32.45], [1.05, 3.83, 32.25], [0.15, 7.83, 32.5], [1.34, 6.06, 30.87], [4.31, 2.05, 31.25], [2.4, 9.85, 50.65], [4.48, 14.02, 50.57], [3.26, 16.11, 49.64], [3.34, 12.15, 49.71], [0.8, 10.01, 49.57], [0.41, 14.06, 49.43], [0.65, 12.04, 49.7], [0.74, 15.96, 49.57], [4.98, 13.94, 47.86], [2.22, 13.88, 48.48], [1.79, 9.95, 47.88], [4.53, 9.82, 48.18], [0.49, 12.15, 46.47], [0.6, 0.03, 46.63], [3.25, 14.11, 46.71], [3.34, 10.03, 46.73], [3.22, 16.08, 46.72], [3.39, 11.88, 46.65], [1.95, 9.78, 45.26], [4.61, 9.77, 45.26], [4.68, 13.86, 45.16], [1.89, 13.86, 45.15], [3.28, 0.02, 43.75], [3.28, 12.32, 43.75], [0.56, 10.06, 43.75], [0.56, 14.15, 43.75], [0.56, 12.0, 43.75], [0.56, 15.96, 43.76], [4.68, 13.86, 42.35], [1.89, 13.86, 42.35], [1.96, 9.77, 42.25], [4.61, 9.77, 42.25], [0.56, 12.28, 40.85], [0.56, 0.05, 40.85], [3.28, 14.15, 40.85], [3.28, 10.06, 40.85], [3.28, 16.08, 40.85], [3.29, 11.87, 40.85], [1.95, 9.78, 39.45], [4.61, 9.77, 39.45], [4.68, 13.86, 39.34], [1.89, 13.86, 39.34], [3.28, 0.02, 37.94], [3.28, 12.32, 37.94], [0.56, 10.06, 37.94], [0.56, 14.15, 37.94], [0.56, 12.0, 37.94], [0.56, 15.96, 37.94], [4.68, 13.86, 36.54], [1.89, 13.86, 36.54], [1.82, 9.84, 36.28], [4.43, 9.82, 36.61], [0.64, 12.09, 35.23], [0.53, 16.25, 35.22], [3.3, 14.1, 34.97], [3.26, 10.02, 34.98], [3.41, 16.06, 35.15], [3.13, 11.88, 34.97], [2.25, 9.73, 33.35], [4.94, 10.03, 34.06], [4.16, 13.93, 33.05], [1.5, 14.15, 33.92], [3.37, 16.33, 31.61], [3.12, 12.24, 31.64], [0.4, 10.07, 32.32], [0.54, 14.17, 32.41], [0.58, 12.05, 32.34], [0.2, 16.08, 32.18], [1.69, 14.01, 31.04], [4.32, 9.89, 31.11]], "largest_force_eV_per_A": 0.029}, "notes_on_the_results": {"warnings": ["Ag₂ZnSnS₄'s bare levels, and so the dipole, are those of its partly filled plane, and may be far from a real surface's. So may the line-up, where the crystals hardly bond.", "The slab of Pb₂ZrTiO₆ carries a field. The values are less sure for that.", "In the slab of Pb₂ZrTiO₆, the elements' potentials have shifted from the bulk's by amounts that differ by 0.27 eV, and their mean places its edges.", "Pb₂ZrTiO₆'s bare levels, and so the dipole, are those of its partly filled plane, and may be far from a real surface's. So may the line-up, where the crystals hardly bond.", "Alone, the slab of Pb₂ZrTiO₆ has rearranged, moving an atom of O by 2.9 Å. Its bare levels are that slab's, and the work is measured against it.", "The joined cell is the search's own, and wasn't started again from the lower bare film, so it may not be the lowest. A lower one would have a higher work, and could have another line-up and dipole.", "The comparison with measurements had each search's own bare slabs and joined cell, so it doesn't test a work that is found this way.", "The comparison with measurements had no search of the whole zone, and took every spin–orbit shift from r²SCAN, so it doesn't test how the edges of Pb₂ZrTiO₆ are found here."], "why_null": "Values of valence_offset_eV, conduction_offset_eV, work_of_separation_J_per_m2, interface_dipole_eV and alignment that aren't known to be sound are left out."}, "run_times": ["structure search with the learned potential PET-MAD and D3 (236 atoms): 481 s on 16 vCPUs (AMD EPYC).", "r²SCAN+rVV10 potentials and edges of a bulk crystal in our DFT code, 2 runs (8 to 10 atoms): 5 to 7 s each on 16 vCPUs (AMD EPYC).", "HSE06 band edges of a bulk crystal in our DFT code, 2 runs (8 to 10 atoms): 12 to 39 s each on 16 vCPUs (AMD EPYC, Intel Xeon).", "r²SCAN+rVV10 relaxation of a slab in our DFT code, 3 runs (96 to 236 atoms): 193 to 2,036 s each on 16 vCPUs (Intel Xeon).", "r²SCAN+rVV10 single point of a slab in our DFT code, 3 runs (96 to 236 atoms): 94 to 622 s each on 16 vCPUs (Intel Xeon).", "r²SCAN+rVV10 relaxation of the film that starts from the table's slab in our DFT code (140 atoms): 498 s on 16 vCPUs (Intel Xeon).", "r²SCAN+rVV10 single point of the film that starts from the table's slab in our DFT code (140 atoms): 160 s on 16 vCPUs (Intel Xeon).", "HSE06 band edges of Ag₂ZnSnS₄, at listed points and over the zone, in our DFT code (8 atoms): 12 s on 16 vCPUs (AMD EPYC).", "HSE06 band edges of Pb₂ZrTiO₆, at listed points and over the zone, in our DFT code (10 atoms): 21 s on 16 vCPUs (AMD EPYC).", "HSE06 band edges of Pb₂ZrTiO₆ over the zone, without and with spin–orbit coupling, each started from r²SCAN, in our DFT code (10 atoms): 351 s on 16 vCPUs (Intel Xeon)."]}